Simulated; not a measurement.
{"material": "amorphous Si₄₉Y₃₇La₁₄ oxide", "family": "silicate, aluminate and oxynitride glasses", "design": {"Al": 0, "Mg": 0, "Sr": 0, "La": 14, "Y": 37, "Sc": 0, "Ta": 0, "Ti": 0, "nitrogen": 0}, "nominal_atomic_percent": {"Si": 17.85, "Y": 13.48, "La": 5.1, "O": 63.57}, "method": "One small cell of this glass, which a learned potential quenched from the melt. r²SCAN in the DFT code relaxed the atoms without spin, in a cell whose volume the potential had set, and HSE06 was run on the result. A gap lies between a cell's highest filled and lowest empty levels at Γ, so tail and defect states count. The formation energy is from the elements' crystals and O₂ and N₂ molecules, with no correction. The quench is many orders of magnitude faster than any real melt's, and the glass has no hydrogen or pores, so a deposited film may be denser or lighter. This composition may crystallise or unmix when it is really melted.", "check_against_measurements": "None of these values has been checked against measurements.", "atoms_in_the_cell": {"La": 4, "O": 49, "Si": 14, "Y": 10}, "shows_crystalline_order": false, "formation_energy_ev_per_atom": -3.39, "r2scan_gap_ev": 4.709, "hse06_gap_ev": 5.821, "relaxation": {"converged": true, "steps": 6, "energy_change_ev": -0.109, "largest_force_left_ev_per_angstrom": 0.051}, "structure_from_the_learned_potential": {"cubic_cell_side_angstrom": 10.234, "positions_angstrom": {"La": [[1.077, 8.746, 0.061], [4.48, 3.522, 1.904], [9.156, 2.573, 0.474], [5.305, 8.711, 4.769]], "O": [[5.838, 0.771, 5.247], [3.086, 7.578, 4.608], [2.425, 2.395, 4.038], [5.27, 3.172, 4.262], [8.251, 9.873, 3.921], [2.893, 4.846, 8.561], [6.773, 6.141, 1.529], [7.992, 0.848, 1.654], [2.871, 9.897, 9.134], [0.831, 4.126, 10.204], [7.935, 5.712, 7.678], [2.05, 8.724, 6.828], [5.206, 1.261, 2.288], [5.755, 2.242, 7.331], [2.219, 2.397, 7.249], [3.184, 10.136, 4.804], [4.621, 9.195, 7.208], [0.671, 4.314, 4.669], [0.327, 2.552, 2.619], [5.34, 5.948, 8.339], [5.986, 8.261, 10.211], [9.993, 6.443, 9.338], [7.67, 0.303, 7.018], [7.988, 8.383, 1.71], [10.187, 9.805, 1.83], [7.377, 2.787, 9.354], [9.136, 5.102, 1.244], [1.164, 6.644, 1.163], [7.206, 3.617, 2.132], [8.221, 5.473, 3.766], [8.882, 8.256, 7.86], [2.343, 4.535, 2.569], [3.669, 4.375, 5.788], [4.771, 5.629, 3.601], [2.749, 1.551, 1.12], [6.203, 5.038, 5.905], [5.352, 8.27, 2.438], [10.204, 6.233, 6.64], [5.817, 0.594, 9.368], [3.197, 7.414, 8.772], [2.667, 8.972, 1.699], [6.509, 7.557, 6.518], [7.782, 2.503, 5.463], [0.823, 9.082, 4.466], [4.04, 5.808, 0.538], [4.685, 2.916, 9.731], [0.207, 0.883, 6.331], [10.152, 3.472, 7.159], [0.441, 1.564, 8.981]], "Si": [[9.281, 6.684, 7.883], [0.255, 5.545, 0.428], [3.254, 8.856, 7.959], [7.822, 5.126, 2.265], [5.946, 2.177, 9.021], [4.962, 4.661, 4.857], [6.853, 1.5, 6.33], [6.406, 6.071, 7.143], [8.632, 9.747, 2.323], [6.508, 7.734, 1.406], [2.234, 8.837, 5.182], [3.902, 5.952, 9.173], [1.379, 3.528, 3.426], [0.579, 1.995, 7.394]], "Y": [[2.431, 2.71, 9.531], [3.806, 1.95, 5.637], [1.736, 4.765, 6.668], [4.42, 10.151, 0.828], [6.936, 1.777, 3.402], [9.355, 9.424, 5.87], [1.726, 0.577, 2.872], [6.619, 9.057, 8.298], [3.139, 6.742, 2.414], [8.842, 4.471, 5.574]]}}, "structure_relaxed_by_dft": {"cubic_cell_side_angstrom": 10.234, "positions_angstrom": {"La": [[1.082, 8.745, 0.06], [4.435, 3.466, 1.91], [9.136, 2.58, 0.451], [5.294, 8.673, 4.77]], "O": [[5.825, 0.785, 5.191], [3.089, 7.616, 4.636], [2.461, 2.411, 3.98], [5.285, 3.226, 4.232], [8.263, 9.871, 3.886], [2.897, 4.844, 8.558], [6.785, 6.144, 1.564], [7.972, 0.84, 1.626], [2.895, 9.906, 9.156], [0.84, 4.11, 10.224], [7.919, 5.721, 7.708], [2.058, 8.771, 6.846], [5.181, 1.27, 2.313], [5.722, 2.19, 7.314], [2.199, 2.39, 7.216], [3.174, 10.16, 4.803], [4.646, 9.141, 7.244], [0.658, 4.28, 4.694], [0.336, 2.549, 2.62], [5.31, 5.997, 8.318], [6.009, 8.232, 10.217], [9.991, 6.427, 9.35], [7.636, 0.27, 6.978], [8.037, 8.384, 1.674], [10.202, 9.854, 1.811], [7.376, 2.795, 9.281], [9.157, 5.094, 1.268], [1.172, 6.65, 1.159], [7.221, 3.597, 2.075], [8.21, 5.404, 3.775], [8.902, 8.252, 7.879], [2.307, 4.566, 2.593], [3.664, 4.377, 5.767], [4.782, 5.728, 3.659], [2.762, 1.557, 1.117], [6.209, 5.04, 5.918], [5.411, 8.323, 2.44], [10.193, 6.221, 6.662], [5.859, 0.584, 9.393], [3.154, 7.419, 8.795], [2.673, 8.956, 1.698], [6.55, 7.558, 6.499], [7.769, 2.493, 5.473], [0.815, 9.079, 4.49], [4.036, 5.82, 0.539], [4.676, 2.879, 9.721], [0.161, 0.893, 6.333], [10.135, 3.463, 7.208], [0.457, 1.541, 8.983]], "Si": [[9.275, 6.676, 7.905], [0.263, 5.535, 0.437], [3.261, 8.857, 7.982], [7.826, 5.103, 2.264], [5.942, 2.167, 9.005], [4.964, 4.694, 4.861], [6.826, 1.481, 6.303], [6.405, 6.083, 7.145], [8.648, 9.763, 2.29], [6.543, 7.733, 1.416], [2.232, 8.871, 5.201], [3.881, 5.963, 9.176], [1.364, 3.534, 3.433], [0.563, 1.986, 7.404]], "Y": [[2.422, 2.699, 9.513], [3.823, 1.984, 5.603], [1.725, 4.749, 6.672], [4.453, 10.127, 0.845], [6.958, 1.776, 3.376], [9.342, 9.424, 5.857], [1.721, 0.608, 2.859], [6.641, 9.051, 8.322], [3.105, 6.727, 2.424], [8.831, 4.456, 5.609]]}}, "run_times": ["a learned potential's quench at 7 K/ps in LAMMPS, 4 melts to a run, 4 runs (398 to 401 atoms): 2,541 to 4,513 s each on 4 vCPUs (AMD EPYC, Intel Xeon).", "a learned potential's quench of 6 small cells in LAMMPS (77 atoms): 231 s on 4 vCPUs (AMD EPYC).", "r²SCAN relaxation, 6 runs (77 to 82 atoms): 21 to 130 s each on 16 vCPUs (AMD EPYC, Intel Xeon).", "r²SCAN single point, 6 runs (77 to 82 atoms): 6 to 14 s each on 16 vCPUs (AMD EPYC, Intel Xeon).", "HSE06 single point, 6 runs (77 to 82 atoms): 18 to 39 s each on 16 vCPUs (AMD EPYC, Intel Xeon)."]}